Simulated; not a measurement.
{"property": "how strain changes a point defect's energies", "host": "β-Ga2O3", "formula": "Ga2O3", "defect": "K on a site of Ga", "symbol": "K_Ga", "method": "Plane-wave PAW DFT, in a supercell of 170 sites with one k-point away from Γ, Gaussian smearing of 0.01 eV and no symmetry, at 0 K and without vibrations, dispersion or spin–orbit coupling. Each charge starts from its own lowest site, structure and spin, which a search of many sites, rebonded shapes and random moves had found in r²SCAN and HSE06, without strain. HSE06 relaxed the atoms to 0.005 eV/Å without strain, and to 0.01 at each strain of the series. DD-r²SCAN and r²SCAN each moved the atoms again, without strain. Each method has its own lattice and elastic constants, and its cutoff's middle is 510 eV in HSE06, 570 eV in DD-r²SCAN and 570 eV in r²SCAN. DD-r²SCAN is a dielectric-dependent global hybrid on r²SCAN, whose 26.5% of exact exchange is the inverse of r²SCAN's optical permittivity. G₀W₀ gives only the slope of the host's gap, on r²SCAN's orbitals and lattice and among 4×2×2 k-points, and warned that its gap or screening isn't converged. Each relaxed cell was searched for lower electronic states. A strained one starts from the unstrained structure and magnetic order, so another form may come lower under strain. Dipoles come from the stress less the perfect supercell's, averaged over the defect's own symmetry. Charged formation energies have Kumagai and Oba's correction, with r²SCAN's static permittivity and its slope in the strain. Their dipoles take the band edge's own slope, in place of the program's estimated offset.", "known_error": "Against measurements, and as a share of their mean size, HSE06 missed the volumes of 12 dopants in Si, Ge, GaAs and diamond by 20% on average, the pressure shifts of 16 levels in Si, Ge, GaAs and InP by 19%, and the traceless dipoles of 6 defects in Si and diamond by 26%, with every clear sign right. Most of those levels' shifts are largely the band's own. No other host was checked, and so no oxide or nitride.", "definitions": "Strain and stress are positive in tension. The conventional cell's a lies along x and its b in the plane of x and y, and tensors are listed as xx, yy, zz, yz, xz and xy. The elastic dipole is minus the formation energy's slope in the strain, with the atoms' chemical potentials fixed. The relaxation volume is that energy's slope in the pressure, where 1 Å³ is 6.24 meV/GPa. It's the crystal's change of volume at a fixed number of sites. An atom's listed neighbours are only its nearest, and may leave out bonds that are over about a tenth longer. A charged defect's values depend on where its electrons go, and have the Fermi level tied to the valence band's top unless they name the conduction band. Where a strain splits either edge, dipoles and slopes take its mean, while the series takes the highest valence state and the lowest conduction one. Under biaxial strain the crystal is a film on the named plane with a free face, and under uniaxial stress a bar along the named direction with free sides, both by linear elasticity. The values hold only for the printed form and its copies under the host's symmetry. Any form on an unlike site or along an unlike bond wasn't strained, though it can lie close in energy and have slopes of the other sign.", "notes": ["By the search it can also take the charge 0, +1 and +2, at which it wasn't strained."], "host_crystal": {"space_group": "C2/m", "a_b_c_Å": {"HSE06": [12.279, 3.042, 5.808], "DD-r²SCAN": [12.163, 3.017, 5.77], "r²SCAN": [12.256, 3.04, 5.809]}, "β_in_HSE06_degrees": 103.8, "volume_per_atom_Å3": {"HSE06": 10.53, "DD-r²SCAN": 10.28, "r²SCAN": 10.51}, "bulk_modulus_GPa": {"HSE06": 181, "DD-r²SCAN": 197, "r²SCAN": 181}, "elastic_constants_in_HSE06_GPa": {"C11": 246, "C12": 127, "C13": 135, "C15": -19, "C22": 357, "C23": 81, "C25": 14, "C33": 358, "C35": 8, "C44": 52, "C46": 18, "C55": 76, "C66": 99}, "band_gap_eV": {"HSE06": 4.19, "DD-r²SCAN": 5.74, "r²SCAN": 3.02}, "gap_under_pressure_meV_per_GPa": {"HSE06": 46.3, "DD-r²SCAN": 44.7, "r²SCAN": 45.0, "G₀W₀": 53.8}, "dipole_to_add_per_unit_charge_for_the_conduction_band_in_HSE06_eV": [8.4, 7.8, 9.0, 0.0, -0.6, 0.0]}, "states": [{"charge": -2, "net_spin_μB": 0, "structure_in_HSE06": {"point_group_within_0.1_Å": "m", "in_words": "One K has 6 O at 2.30 to 2.50 Å and 7 Ga at 3.09 to 3.29 Å, and lies 0.23 Å from a site of Ga, which in the perfect crystal has 6 neighbours at a mean 2.00 Å. The host's other largest moves are O by 0.58 Å, O by 0.58 Å, O by 0.39 Å and O by 0.32 Å.", "nearest_atoms_Å": ["K 0.00 0.00 0.00", "O -2.29 0.00 -0.14", "O 0.62 -1.99 -1.15", "O 0.62 1.99 -1.15", "O 2.16 0.00 1.10", "O -0.10 1.79 1.73", "O -0.10 -1.79 1.74", "Ga 0.02 -3.09 0.23", "Ga 0.03 3.09 0.22", "Ga -0.09 -1.59 -2.73", "Ga -0.09 1.59 -2.73", "Ga 1.74 1.52 2.31", "Ga 1.74 -1.52 2.32", "Ga 3.27 0.00 -0.35"]}, "Bader_charges_and_volumes_in_HSE06": "K +0.79 e and 13.8 Å³; the perfect host's Ga +2.01 e and 7.7 Å³; the perfect host's O -1.34 e and 12.4 Å³", "elastic_dipole_eV": {"HSE06": [19.8, 24.4, 18.3, 0.0, -0.9, 0.0], "DD-r²SCAN": [20.3, 25.9, 19.4, 0.0, -1.5, 0.0], "r²SCAN": [19.8, 24.6, 17.9, 0.0, -1.1, 0.0]}, "relaxation_volume_Å3": {"HSE06": 18.3, "DD-r²SCAN": 17.6, "r²SCAN": 18.3}, "relaxation_volume_with_the_Fermi_level_at_the_conduction_band_Å3": {"HSE06": 3.5, "DD-r²SCAN": 3.3, "r²SCAN": 3.8}, "slopes_of_the_formation_energy": {"meV_per_%_of_biaxial_strain": {"(0 0 1)": {"HSE06": -329, "DD-r²SCAN": -338, "r²SCAN": -329}}, "meV_per_%_of_strain_under_uniaxial_stress": {"[1 0 0]": {"HSE06": -64, "DD-r²SCAN": -61, "r²SCAN": -64}}}}], "agreement_of_the_methods": "Each of the defect's volumes and slopes has 3 methods. Of the 4 that aren't close to zero, they agree on every sign, and their range is a median 5% of the largest size.", "series_in_HSE06": {"hydrostatic_pressure": {"volume_change_%": [-1.5, 0.0, 1.5], "pressure_GPa": [2.8, 0.0, -2.63], "band_gap_eV": [4.316, 4.19, 4.065], "charge_-2": {"change_in_formation_energy_meV": [308, 0, -310], "mean_distance_from_K_to_its_6_nearest_O_Å": [2.399, 2.412, 2.425]}}, "biaxial_strain_on_(0 0 1)": {"strain_%": [-2.0, -1.0, 0.0, 1.0, 2.0], "stress_GPa": [-7.17, -3.62, 0.0, 3.62, 7.17], "volume_change_per_unit_strain": 1.39, "band_gap_eV": [4.386, 4.293, 4.19, 4.038, 3.861], "rise_of_the_valence_top_beyond_its_mean_slope_meV": [-2, -1, 0, 41, 98], "charge_-2": {"change_in_formation_energy_meV": [612, 320, 0, -419, -884], "mean_distance_from_K_to_its_6_nearest_O_Å": [2.383, 2.396, 2.412, 2.428, 2.444]}}, "uniaxial_stress_along_[1 0 0]": {"strain_%": [-1.0, 0.0, 1.0], "stress_GPa": [-1.6, 0.0, 1.59], "volume_change_per_unit_strain": 0.39, "band_gap_eV": [4.221, 4.19, 4.157], "charge_-2": {"change_in_formation_energy_meV": [60, 0, -70], "mean_distance_from_K_to_its_6_nearest_O_Å": [2.409, 2.412, 2.415]}}}, "run_times": ["HSE06 relaxation and search for lower states of the perfect supercell, in the DFT code (170 atoms): 29 s on one H200.", "HSE06 relaxation and search for lower states, in the DFT code (170 atoms): 1,471 s on 16 vCPUs (AMD EPYC 9755).", "HSE06 relaxations and searches for lower states under strain of the perfect supercell, in the DFT code, 2 runs (170 atoms): 53 to 57 s each on one H200.", "HSE06 relaxations and searches for lower states under strain of the perfect supercell, in the DFT code (170 atoms): 91 s on one H100.", "HSE06 relaxations and searches for lower states under strain, in the DFT code (170 atoms): 12,275 s on 16 vCPUs (Intel Xeon).", "DD-r²SCAN relaxation and search for lower states of the perfect supercell, in the DFT code (170 atoms): 42 s on one H200.", "DD-r²SCAN relaxation and search for lower states, in the DFT code (170 atoms): 2,065 s on 16 vCPUs (Intel Xeon 6975P-C).", "r²SCAN relaxation and search for lower states of the perfect supercell, in the DFT code (170 atoms): 139 s on 8 vCPUs (AMD EPYC).", "r²SCAN relaxation and search for lower states, in the DFT code (170 atoms): 127 s on 8 vCPUs (AMD EPYC)."]}